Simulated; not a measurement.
{"series": "Mn clusters on bare monoclinic HfO₂(-111)", "what_changes": "the number of atoms", "about": "These values are gathered from the members' own records, and the series may have further members that aren't given here. A pair of members is compared in the methods that have both. The methods disagree on it if two put it in opposite orders, each by more than any stated margin, and it's otherwise too close to tell if one is within that margin. Signs are counted likewise. A percentage is null where the mean size is within the margin. Agreement between methods doesn't show that they're right.", "quantities": [{"quantity": "binding of the last atom, against a lone adatom, in eV", "methods_and_checks": ["Slab DFT in our DFT code, on the lowest flat and heaped clusters that a search with learned potentials and DFT found. Each semilocal method relaxed those, and any hybrid's or VASP's values are single points. A positive binding is a gain. One that breaks or much stretches a bond of the slab counts as reacted, and is used only where no other was found, or where most clusters react. A cluster is heaped if an atom sits on top of others, or stands over 1.2 Å above one and clearly further from the slab, so an upright one counts. Any other is called flat, and can be tilted, puckered or even three-dimensional. Either may be a saddle. This method missed our own marks against measurements. In r²SCAN+rVV10, dimers' binding on metals had a median error of 47% (0.09 eV; always guessing the measured median gives 34%), too strong in 6 of 14, with the right sign in 10 of 11 changes over 0.1 eV. Lone atoms' binding, nearly all on metals, had a median error of 26% (0.53 eV; always guessing the measured median gives 15%), too strong in 21 of 26, with the right sign in 48 of 62 changes over 0.1 eV. Whether the flat cluster of six is the lower gave the observed wetting in 50 of 59 pairs, and wrongly said 'wets' in 9 and 'does not wet' in 0, while guessing that metals alone are wetted gets 50. No nitride, silica or passivated face was among these. The search can miss a form's lowest cluster, and the slab, its mesh or a sheet's cell can be too small. A search of twice the effort from another seed, on 25 random pairs whose surface mostly stays intact, ended over 0.1 eV lower for 8 of 129 structures and as much higher for 1 (by at most 1.2 eV, or 11% of that one's binding against free atoms). It found 6 forms that the first hadn't, and missed 3. With a denser mesh (and a metal one layer thicker) or a wider sheet, the binding per atom of 12 clusters of four against free atoms moved by at most 0.09 eV (2%). Heaped less flat moved by at most 0.11 eV (10% of its mean size), but for one case whose new search missed the lowest heap, by 2.0 eV."], "members": [{"member": "2 atoms", "note": "Its own record lists doubts.", "r²SCAN+rVV10": 0.59, "PBEsol": 0.87, "rev-vdW-DF2": 0.73, "HSE06+D3(BJ)": 0.32}, {"member": "3 atoms", "note": "Its own record lists doubts.", "r²SCAN+rVV10": 0.66, "PBEsol": 1.1, "rev-vdW-DF2": 0.68}, {"member": "4 atoms", "note": "Its own record lists doubts.", "r²SCAN+rVV10": 1.03, "PBEsol": 1.55, "rev-vdW-DF2": 1.52}, {"member": "5 atoms", "note": "Its own record lists doubts.", "r²SCAN+rVV10": 0.89, "PBEsol": 2.03, "rev-vdW-DF2": 1.74}, {"member": "6 atoms", "note": "Its flat form's atoms differ in height by 1.1 Å, so that form isn't a level layer. Its own record lists doubts.", "r²SCAN+rVV10": 1.26, "PBEsol": 1.86, "rev-vdW-DF2": 1.68}], "agreement": {"margin": 0.05, "all methods": {"on_each_member's_sign": {"agree": 5, "disagree": 0}, "on_each_pair's_order": {"agree": 7, "disagree": 2, "too_close_to_tell": 1}}, "PBEsol against r²SCAN+rVV10": {"on_each_member's_sign": {"agree": 5, "disagree": 0}, "on_each_pair's_order": {"agree": 8, "disagree": 2}, "mean_difference": 0.596, "mean_absolute_difference_as_percent_of_the_mean_size": 67.3, "mean_absolute_difference_in_changes_between_members_as_percent_of_their_mean_size": 109.9}, "rev-vdW-DF2 against r²SCAN+rVV10": {"on_each_member's_sign": {"agree": 5, "disagree": 0}, "on_each_pair's_order": {"agree": 7, "disagree": 2, "too_close_to_tell": 1}, "mean_difference": 0.384, "mean_absolute_difference_as_percent_of_the_mean_size": 43.3, "mean_absolute_difference_in_changes_between_members_as_percent_of_their_mean_size": 117.5}}}, {"quantity": "heaped less flat, for the whole cluster (positive if flat is lower), in eV", "methods_and_checks": ["Slab DFT in our DFT code, on the lowest flat and heaped clusters that a search with learned potentials and DFT found. Each semilocal method relaxed those, and any hybrid's or VASP's values are single points. A positive binding is a gain. One that breaks or much stretches a bond of the slab counts as reacted, and is used only where no other was found, or where most clusters react. A cluster is heaped if an atom sits on top of others, or stands over 1.2 Å above one and clearly further from the slab, so an upright one counts. Any other is called flat, and can be tilted, puckered or even three-dimensional. Either may be a saddle. This method missed our own marks against measurements. In r²SCAN+rVV10, dimers' binding on metals had a median error of 47% (0.09 eV; always guessing the measured median gives 34%), too strong in 6 of 14, with the right sign in 10 of 11 changes over 0.1 eV. Lone atoms' binding, nearly all on metals, had a median error of 26% (0.53 eV; always guessing the measured median gives 15%), too strong in 21 of 26, with the right sign in 48 of 62 changes over 0.1 eV. Whether the flat cluster of six is the lower gave the observed wetting in 50 of 59 pairs, and wrongly said 'wets' in 9 and 'does not wet' in 0, while guessing that metals alone are wetted gets 50. No nitride, silica or passivated face was among these. The search can miss a form's lowest cluster, and the slab, its mesh or a sheet's cell can be too small. A search of twice the effort from another seed, on 25 random pairs whose surface mostly stays intact, ended over 0.1 eV lower for 8 of 129 structures and as much higher for 1 (by at most 1.2 eV, or 11% of that one's binding against free atoms). It found 6 forms that the first hadn't, and missed 3. With a denser mesh (and a metal one layer thicker) or a wider sheet, the binding per atom of 12 clusters of four against free atoms moved by at most 0.09 eV (2%). Heaped less flat moved by at most 0.11 eV (10% of its mean size), but for one case whose new search missed the lowest heap, by 2.0 eV."], "members": [{"member": "3 atoms", "note": "Its own record lists doubts.", "r²SCAN+rVV10": 0.73, "PBEsol": 0.53, "rev-vdW-DF2": 0.29}, {"member": "4 atoms", "note": "Its own record lists doubts.", "r²SCAN+rVV10": 0.28, "PBEsol": -0.06, "rev-vdW-DF2": -0.12, "HSE06+D3(BJ)": 0.24}, {"member": "5 atoms", "note": "Its own record lists doubts.", "r²SCAN+rVV10": 0.04, "PBEsol": -0.15}, {"member": "6 atoms", "note": "Its flat form's atoms differ in height by 1.1 Å, so that form isn't a level layer. Its own record lists doubts.", "r²SCAN+rVV10": 0.04, "HSE06+D3(BJ)": 0.56}], "agreement": {"margin": 0.05, "all methods": {"on_each_member's_sign": {"agree": 1, "disagree": 1, "too_close_to_tell": 2}, "on_each_pair's_order": {"agree": 3, "disagree": 1}}, "PBEsol against r²SCAN+rVV10": {"on_each_member's_sign": {"agree": 1, "disagree": 1, "too_close_to_tell": 1}, "on_each_pair's_order": {"agree": 3, "disagree": 0}, "mean_difference": -0.243, "mean_absolute_difference_as_percent_of_the_mean_size": 69.5, "mean_absolute_difference_in_changes_between_members_as_percent_of_their_mean_size": 21.7}, "rev-vdW-DF2 against r²SCAN+rVV10": {"on_each_member's_sign": {"agree": 1, "disagree": 1}, "on_each_pair's_order": {"agree": 1, "disagree": 0}, "mean_difference": -0.42, "mean_absolute_difference_as_percent_of_the_mean_size": 83.2, "mean_absolute_difference_in_changes_between_members_as_percent_of_their_mean_size": 8.9}, "HSE06+D3(BJ) against r²SCAN+rVV10": {"on_each_member's_sign": {"agree": 1, "disagree": 0, "too_close_to_tell": 1}, "on_each_pair's_order": {"agree": 0, "disagree": 1}, "mean_difference": 0.24, "mean_absolute_difference_as_percent_of_the_mean_size": 175.0, "mean_absolute_difference_in_changes_between_members_as_percent_of_their_mean_size": 233.3}}}]}